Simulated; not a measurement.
{"formula": "Cs2TlTa6Cl18", "space_group": "R-3", "property": "orbital make-up of the electronic states", "method": {"name": "r²SCAN+rVV10, with Löwdin's projections of the states", "program": "our DFT code", "known_error": "In our tests on 61 crystals, our DFT code and VASP agreed within 0.05 eV on a centre and 1 point on a share nine times in ten, but another choice of orbitals often changes a share by 10 to 60% of itself, and typically moves a centre by 0.1 eV, or by 0.3 for an early metal's d and 0.7 for a metal's p."}, "notes": ["Our DFT code projects the states on free atoms' orbitals, made orthogonal by Löwdin's method, and our own script averages over energy, so counts and shares are approximate.", "A shell's centre is the mean energy of the middle 80% of its filled states, over all its element's atoms, and its marks are the means around their 10% and 90% points. Its count includes its share of the bonds, so a formally empty shell has one too.", "Energies are from the valence-band top, and states are counted down to −17 eV. A shell may have gaps between its marks, so its centre is a mean and needn't be a level. Weight in a distant band can pull a mark far out, and the centre too.", "The shares of the highest filled and the lowest empty state are means over any states that are degenerate with them. Those within 0.3 eV can differ, since a flatter band nearby can outweigh that state.", "The rest of the states lies in shells that aren't named, such as most elements' outer s, or in no orbital, as between the atoms. Most metals' empty p shells aren't projected on, so their neighbours' counts and shares take in part of that weight.", "The empty d shell of Cs isn't projected on, so the other atoms' shares take in part of that weight.", "These states are calculated without spin–orbit coupling, which would split Cs 5p, Ta 5d and Tl 6p.", "The remaining notes are on the crystal's structure and ground state.", "r²SCAN+rVV10 can choose the wrong magnetic order, or give one to a crystal that really has none."], "caution": "The crystal's structure or ground state is in some doubt; see the notes after the results.", "values": {"filled_shells": {"Cs 5p": {"electrons_per_atom": 6.0, "centre_eV": -8.39, "lower_mark_eV": -8.5, "upper_mark_eV": -7.7}, "Tl 6s": {"electrons_per_atom": 2.0, "centre_eV": -3.91, "lower_mark_eV": -5.9, "upper_mark_eV": -1.2}, "Tl 6p": {"electrons_per_atom": 0.7, "centre_eV": null, "lower_mark_eV": null, "upper_mark_eV": -2.4}, "Ta 5d": {"electrons_per_atom": 3.5, "centre_eV": -3.22, "lower_mark_eV": -6.4, "upper_mark_eV": -1.0}, "Cl 3p": {"electrons_per_atom": 5.4, "centre_eV": -4.41, "lower_mark_eV": -6.3, "upper_mark_eV": -2.3}}, "shares_within_0.3_eV_of_the_valence_band_top_percent": {"Ta 5d": 62, "Cl 3p": 32, "the rest": 6}, "shares_within_0.3_eV_of_the_conduction_band_bottom_percent": {"Ta 5d": 64, "Cl 3p": 30, "the rest": 6}, "shares_of_the_highest_filled_state_percent": {"Ta 5d": 63, "Cl 3p": 31, "the rest": 6}, "shares_of_the_lowest_empty_state_percent": {"Ta 5d": 63, "Cl 3p": 31, "the rest": 6}}, "structure": {"cell": {"a": 9.517, "c": 26.718}, "sites": [["Cs", "6c", 0, 0, 0.2803], ["Tl", "3a", 0, 0, 0], ["Ta", "18f", 0.0245, 0.189, 0.5446], ["Cl", "18f", 0.0287, 0.2219, 0.395], ["Cl", "18f", 0.0337, 0.2815, 0.9324], ["Cl", "18f", 0.0794, 0.4942, 0.8327]], "relaxed_in": "r²SCAN+rVV10", "starting_structure": "a guess, made by putting other elements into another crystal's structure, and relaxing or resizing it with learned potentials"}, "ground_state": {"method": "r²SCAN+rVV10", "program": "our DFT code", "energy_above_hull_meV_per_atom": 0, "magnetic_order": "antiferromagnetic"}, "notes_on_the_results": {"notes": ["Part of Tl 6p lies far down, among the s bands, which pull its lower mark down to −15.4 eV, and can pull its centre too, which comes out at −6.21 eV, so neither is given as a value.", "The highest energy at which Cs 5p holds most of the states is −8.30 eV, and the next band begins 1.00 eV above that.", "The remaining notes are on the crystal's structure and ground state.", "Each spin is spread over several atoms or lies between them. The spin density's absolute value adds up to 1.16 μB per formula unit, and the moments within atomic spheres, without their signs, to 0.57. The state that counts as parallel spins has a net moment of 1.00 μB per formula unit.", "The ground state's band edges weren't searched for again with spin–orbit coupling, so its gap with that may be too wide.", "In r²SCAN+rVV10, a gap as narrow as this crystal's is often half the real one, or less."]}, "run_times": {"this_property": ["Our DFT code, r²SCAN+rVV10 single point with density of states (54 atoms, 4×4×4 k-mesh, 7×7×7 k-mesh for the density of states, spin-polarised): 15 min on 16 vCPUs (Intel Xeon)."]}}